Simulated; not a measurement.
{"property": "local vibrational modes of a defect", "host": "4H-SiC", "formula": "SiC", "defect": "P on a site of C paired with Ti on a site of Si", "symbol": "P_C–Ti_Si", "charge": "+1", "space_group_of_the_host": "P6_3mc", "series": ["Local modes of P on a site of C paired with another defect, in 4H-SiC", "Local modes of P_C–Ti_Si in 4H-SiC, by charge", "Local modes of P_C–Ti_Si(+1) across hosts"], "method": "Every value is calculated by DFT, and not measured, in the plane-wave PAW program VASP 6.6.1, and is in the meta-GGA r²SCAN unless it's under another method's name. The cell has 96 sites, on the lattice of r²SCAN in our DFT code, with one mean-value k-point, a cutoff of 500 eV and the PAW files C_GW_new, P_GW, Si and Ti_sv_GW. Its charge has a uniform background, and its forces no correction for that. Each run began with a rough one in PBEsol, from neutral atoms, whose mismatch in charge can set off a BRMIX warning there. The form and spin that it starts from were the lowest at this charge in HSE06, in a search of many sites, shapes and spins in our DFT code, on an earlier build, in which this charge is stable for some Fermi levels. That leaves out states whose carrier spreads into the host's bands. Such a search misses a lower form in about 4% of cases. r²SCAN relaxed that start, and moved the light atom (P#1) by ±0.02 Å along three axes. The other force constants began as the perfect supercell's in r²SCAN, with guessed springs for new bonds. Those that a local mode needs were then calculated, by further moves along it, until at least 95% of it lay along calculated moves. That analysis is by our own code. To compare methods, the screened hybrid HSE06 and the GGAs PBEsol and RPBE were each set to relax the defect in that cell, and to move one light atom there along its stiffest axis. All keep that one lattice. Each method's own would change its values. There is no dispersion term, spin–orbit coupling, temperature or zero-point expansion of the lattice.", "lab_check": "For modes of heavier atoms, r²SCAN passed a check against 45 measured lines in semiconductors, with none in an oxide. It found no mode for one. Its harmonic values of the rest were 2.0% off on average and 9% at worst, and its changes between defects in one host were 8% off, with the right sign in 269 of the 270 that were over 3%. HSE06 was about 2% off, and PBEsol and RPBE 3 to 4% too low. Over both H and heavier atoms, 45 isotope shifts were 4.6% off. Most of the measured lines were read in abstracts, reviews and tables, and no mode in a gap of the host's bands was among them.", "known_error": "In 95 defects in oxides, nitrides and other crystals with wide gaps, a cell of about twice this size changed local modes by 0.5% on average and 2.6% at most, but for one that relaxed otherwise. A 2×2×2 k-mesh changed those of about 120 defects by 0.2% on average and 3% at most. Harder PAW files at 950 eV changed 115 defects' modes by 0.5% on average and 7% at most. Moving every atom changed three defects' by at most 0.2%. A mode near a band's edge can count as local in one cell and not in another, and one can be missed if it's weakly localised, above all in a gap, or if it lies mostly on a displaced neighbour. Under 1,000 cm⁻¹ HSE06's values, which come from its forces, are now and then rough. ", "definitions": "A local mode here lies outside the perfect crystal's phonon bands (over 1% above their top, or in a gap and 2.5% clear of them), and has at least 30% of its kinetic energy on the light atoms and their neighbours. The defect's other atoms may have modes of their own, which are given apart, and only where they were calculated and lie over 2% above the bands. The point group is that of the atoms within about 3 Å of the defect, to 0.05 Å. Modes that it makes degenerate are given as one, at their mean, since the cell's shape and its k-points can split them, and can lower the point group too. Wavenumbers are harmonic unless they're called anharmonic, and are for each element's commonest isotope. Whether a mode shows in infrared absorption or Raman scattering isn't calculated. A light atom's force constants and own wavenumbers are with every other atom held, along its three principal axes, and aren't lines of a spectrum. Its quartiles are those of the wavenumbers among which its kinetic energy along that axis is shared once all atoms move. Inside the host's bands these are rough, since they rest mostly on the perfect crystal's force constants, and are no sharp lines. A small v is a vacancy.", "structure_in_r²SCAN": {"shape": "One P lies on a 4-fold site of C, with 3 Si at 2.16 Å and 1 Ti at 2.39 Å. One Ti lies 0.72 Å from a 4-fold site of Si, with 4 C at 1.98 to 2.30 Å, 1 P at 2.39 Å and 3 Si at 2.63 Å. Those two atoms are 2.39 Å apart.", "point_group": "C3v", "atoms_Å": {"P#1": "0.000 0.000 0.000", "Si#2": "-0.001 1.964 0.892", "Si#3": "-1.704 -0.983 0.888", "Si#4": "1.702 -0.983 0.888", "Ti#5": "-0.001 -0.002 -2.393"}, "largest_force_left_eV/Å": 0.004}, "electrons_in_r²SCAN": {"net_spin_μB": 0, "least_gap_within_one_spin_at_the_k_point_eV": 2.51, "energies_of_other_net_spins_above_it_unrelaxed_eV": {"2 μB": 2.45}}, "top_of_the_host's_phonon_bands_in_r²SCAN": "956 cm⁻¹, from the force constants of a perfect cell of 160 sites. Those lack the long-range field of the longest longitudinal optical waves, which may lie higher, or in a gap. Without that field a gap among the optical bands can also close, and a mode in it then isn't listed.", "local_modes": "In r²SCAN none was found about P#1, whose motion is shared among the host's own modes, or only weakly localised.", "light_atoms_in_r²SCAN": [{"atom": "P#1", "neighbours_Å": {"Si#2": 2.158, "Si#4": 2.158, "Si#3": 2.158, "Ti#5": 2.393}, "principal_axes": [{"axis": "-0.18 -0.98 -0.02", "force_constant_eV/Å²": 23.5, "own_wavenumber_cm⁻¹": 455, "quartiles_cm⁻¹": [260, 410, 600]}, {"axis": "-0.98 0.18 -0.04", "force_constant_eV/Å²": 23.3, "own_wavenumber_cm⁻¹": 452, "quartiles_cm⁻¹": [260, 410, 590]}, {"axis": "-0.04 -0.02 1.00", "force_constant_eV/Å²": 21.1, "own_wavenumber_cm⁻¹": 430, "quartiles_cm⁻¹": [280, 430, 530]}]}], "own_wavenumber_of_P#1_along_its_stiffest_axis": {"by_method_cm⁻¹": {"r²SCAN": 455, "HSE06": 454, "PBEsol": 436, "RPBE": 444}, "methods'_range_as_%_of_their_mean": 4.3}, "bonds_by_method_Å": {"mean from P#1 to Si#2, Si#4 and Si#3": {"r²SCAN": 2.158, "HSE06": 2.161, "PBEsol": 2.168, "RPBE": 2.163}}, "host_crystal": {"primitive_cell_Å": ["3.0779 0.0000 0.0000", "-1.5390 2.6655 0.0000", "0.0000 0.0000 10.0772"], "supercell_matrices": {"96 sites": [[4, 2, 0], [-2, 2, 0], [1, 2, 1]]}}, "run_times": ["r²SCAN relaxation, force constants and local modes, in VASP, in the small cell (96 atoms): 1,127 s on 16 vCPUs (AMD EPYC).", "HSE06 relaxation and displacements, in VASP, in the small cell (96 atoms): 1,153 s on 32 vCPUs (AMD EPYC).", "PBEsol relaxation and displacements, in VASP, in the small cell (96 atoms): 174 s on 16 vCPUs (Intel Xeon).", "RPBE relaxation and displacements, in VASP, in the small cell (96 atoms): 219 s on 16 vCPUs (Intel Xeon).", "r²SCAN single point at another spin, in VASP, in the small cell (96 atoms): 148 s on 16 vCPUs (Intel Xeon)."]}